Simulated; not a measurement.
{"material": "Im-3m Ta(110) on P6₃/mmc K₃As(10-11)", "family": "metals on semiconductors and insulators", "design": {"substrate": "K3As", "film": "Ta", "fit": 1}, "method": "Our DFT code. r²SCAN+rVV10 with PAW at 480 eV and a dipole correction, on two stoichiometric slabs that meet at one interface, in vacuum. A metal's slab is about 12 Å thick, and another's about 18 to 22 Å, or less in the densest crystals. The learned potential PET-MAD, with D3, thins the strained film, relaxes each slab's far face, and searches the placings of a few stored endings. It moves a magnetic metal, and some other magnets, only as a whole, and those thin as a usual metal does. For up to three pairs of endings, DFT then relaxes up to 6 Å on each side of the interface, with the rest of the film rigid, and the same atoms of each slab alone. The values are those of the pair with the highest work of separation less the cost of its two cuts, which is the potential's less what the bare slabs gain in DFT. Band edges are the unstrained bulk crystals' in HSE06, plus spin–orbit shifts from r²SCAN in VASP where an element is as heavy as Cu (in a magnet, only with Se, Br, Te or I). They are lined up by the atoms' potentials in each slab's middle, and followed to the interface along any field there. Where a metal's carriers enter r²SCAN's own bands, they are read just behind the relaxed atoms. The crystals were relaxed once beforehand in VASP's r²SCAN+rVV10, and PET-MAD ranked their faces.", "check_against_measurements": {"summary": "The barriers were compared with published measurements on 249 pairs, whatever face was measured and with a pair's two barriers related by its measured gap, and were 0.45 eV off for electrons and 0.53 for holes (root mean square), with the largest misses on wide gaps. Their differences between two substrates under one metal beat predicting none, though for electrons only narrowly without the gaps of over 5 eV, but those between two metals on one substrate didn't: they were 0.44 eV off against 0.38, though 70% of those measured at 0.2 eV or more had the right sign. The works were compared with those of 62 pairs, mostly from liquid drops on ceramics or glass and then raised by 28% (the median by which the solid metals' calculated surface energies exceed their liquids' measured surface tensions), and were 0.76 J/m² too high on average, most of all on nitrides, SiC and diamond, and their differences were worse than predicting none (1.04 against 0.54 J/m²). The dipole is unchecked. Where two metals' barriers were calculated to differ by 0.65 eV or more, the measured difference was typically a third of that, so a ranking of metals is the calculation's, and may not hold in real contacts. The 25 electron barriers that were calculated at 0.6 eV or less, with 1.5 eV or more for holes, were 0.5 eV too low on average. About a fifth of the library was added after this comparison: most of its magnets, ordered alloys and semimetals, every crystal of over 24 atoms, and those with Pr, Nd or a noble gas. Eleven electron barriers with those metals, seven of them Cr's, were then 0.77 eV off, or 0.43 without Cr on BN, which was 2.2 eV too low. Three more were stopped unfinished.", "properties": {"electron barrier": {"bar": "missed, with an error in a change of substrate of 0.63 eV, against a bar of 0.40 and 1.31 for predicting no change", "least_change_taken_as_resolved": "0.65 eV"}, "hole barrier": {"bar": "missed, with an error in a change of substrate of 0.80 eV, against a bar of 0.40 and 1.71 for predicting no change", "least_change_taken_as_resolved": "0.8 eV"}}, "failed": {"a barrier's change between two metals on one substrate": "an error of 0.44 eV, against a bar of 0.40 and 0.38 for predicting no change", "work of separation": "an error in a change of 1.04 J/m², against a bar of 0.45 and 0.54 for predicting no change"}}, "known_limit": "Against measurements of liquid metals on crystals with a gap, this method's works of separation did worse than predicting no change. They are those of ideal, clean faces, and can be many times the measured ones, above all on diamond, SiC and nitrides.", "no_result": "In the learned potential PET-MAD the two crystals' atoms mix at once, so the search found no abrupt interface.", "run_times": ["HSE06 band edges of a bulk crystal in our DFT code (8 atoms): 9 s on 16 vCPUs (AMD EPYC).", "r²SCAN+rVV10 potentials and edges of a bulk crystal in our DFT code (8 atoms): 5 s on 16 vCPUs (AMD EPYC)."]}